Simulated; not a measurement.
{"material": "Pm-3m TiRu(100) on I4₁/amd HfSiO₄(110)", "family": "metals on semiconductors and insulators", "design": {"substrate": "HfSiO4", "film": "TiRu", "fit": 1}, "method": "One abrupt interface between two stoichiometric slabs in vacuum, at 0 K, with the film strained to the substrate. Indices are on the axes of each space group's standard setting. Each crystal was relaxed beforehand in r²SCAN+rVV10 in VASP. The learned potential PET-MAD ranked its faces and endings, and with D3 chose the arrangement, and but for magnetic metals and some other magnets set the film's thinning and inner displacements and each slab's far face, which DFT holds as they are. r²SCAN+rVV10 in our DFT code (PAW, 480 eV, dipole correction) relaxed up to 6 Å on each side of the interface, and the same atoms of each slab alone, for up to three pairs of endings. The values are those of the pair with the highest work of separation less the cost of its two cuts, which is the potential's less what the bare slabs gain in DFT. Band edges are those of the unstrained bulk crystals in HSE06, plus any spin–orbit shift from r²SCAN in VASP, lined up by the atoms' potentials in each slab's middle, and followed to the interface along any field there.", "check_against_measurements": {"summary": "The barriers were compared with published measurements on 249 pairs, whatever face was measured and with a pair's two barriers related by its measured gap, and were 0.45 eV off for electrons and 0.53 for holes (root mean square), with the largest misses on wide gaps. Their differences between two substrates under one metal beat predicting none, though for electrons only narrowly without the gaps of over 5 eV, but those between two metals on one substrate didn't: they were 0.44 eV off against 0.38, though 70% of those measured at 0.2 eV or more had the right sign. The works were compared with those of 62 pairs, mostly from liquid drops on ceramics or glass and then raised by 28% (the median by which the solid metals' calculated surface energies exceed their liquids' measured surface tensions), and were 0.76 J/m² too high on average, most of all on nitrides, SiC and diamond, and their differences were worse than predicting none (1.04 against 0.54 J/m²). The dipole is unchecked. Where two metals' barriers were calculated to differ by 0.65 eV or more, the measured difference was typically a third of that, so a ranking of metals is the calculation's, and may not hold in real contacts. The 25 electron barriers that were calculated at 0.6 eV or less, with 1.5 eV or more for holes, were 0.5 eV too low on average. About a fifth of the library was added after this comparison: most of its magnets, ordered alloys and semimetals, every crystal of over 24 atoms, and those with Pr, Nd or a noble gas. Eleven electron barriers with those metals, seven of them Cr's, were then 0.77 eV off, or 0.43 without Cr on BN, which was 2.2 eV too low. Three more were stopped unfinished.", "properties": {"electron barrier": {"bar": "missed, with an error in a change of substrate of 0.63 eV, against a bar of 0.40 and 1.31 for predicting no change", "least_change_taken_as_resolved": "0.65 eV"}, "hole barrier": {"bar": "missed, with an error in a change of substrate of 0.80 eV, against a bar of 0.40 and 1.71 for predicting no change", "least_change_taken_as_resolved": "0.8 eV"}}, "failed": {"a barrier's change between two metals on one substrate": "an error of 0.44 eV, against a bar of 0.40 and 0.38 for predicting no change", "work of separation": "an error in a change of 1.04 J/m², against a bar of 0.45 and 0.54 for predicting no change"}}, "known_limit": "Against measurements of liquid metals on crystals with a gap, this method's works of separation did worse than predicting no change. They are those of ideal, clean faces, and can be many times the measured ones, above all on diamond, SiC and nitrides.", "warnings": ["Nothing tests how far the two crystals would react in time, or whether this interface could be grown. Other faces, endings or oxygen contents can give very different values."], "substrate": {"formula": "HfSiO4", "space_group": "I4_1/amd", "lattice_lengths_A": [6.557, 6.557, 5.963], "face": "(110)", "cells_in_the_ending": 1, "outer_planes_before_relaxing": "O₂, HfSi at 0.9 Å, O₂ at 1.7 Å, O₂ at 2.3 Å", "on_the_relaxed_bare_face": "each element's outermost atom lies at a depth of 0.0 Å for O, 0.8 Å for Si and 1.0 Å for Hf", "hse06_gap_eV": 7.29, "r2scan_rvv10_gap_without_spin_orbit_coupling_eV": 6.06, "spin_orbit_coupling_included": true, "bare_ionisation_energy_eV": 9.47, "bare_electron_affinity_eV": 2.18}, "film": {"formula": "TiRu", "space_group": "Pm-3m", "lattice_lengths_A": [3.064, 3.064, 3.064], "face": "(100)", "cells_in_the_ending": 1, "outer_planes_before_relaxing": "Ti, Ru at 1.5 Å", "on_the_relaxed_bare_face": "each element's outermost atom lies at a depth of 0.0 Å for Ti and 1.4 Å for Ru", "note": "The lattice lengths are the unstrained crystal's, and the bare levels the strained film's.", "bare_work_function_eV": 4.13}, "fit": "6 cells of TiRu(100) on 2 of HfSiO₄(110), with [010] along [001], in 55.3 Å² and 144 atoms; the film is strained by +0.9% and −2.7% in the plane and +0.5% along its normal", "values": {"electron_barrier_eV": 1.94, "hole_barrier_eV": 5.35, "work_of_separation_J_per_m2": 2.15, "shortest_distance_across_A": 1.97, "interface_dipole_eV": 0.01}, "standard_errors": {}, "definitions": {"electron_barrier_eV": "The substrate's conduction edge less the Fermi level.", "hole_barrier_eV": "The Fermi level less the substrate's valence edge.", "work_of_separation_J_per_m2": "The energy to part the interface into two relaxed slabs, with the film still strained.", "shortest_distance_across_A": "The shortest distance between an atom of the substrate and one of the film.", "interface_dipole_eV": "How far joining raises the film's levels against the substrate's, from where a common vacuum level puts them."}, "search": ["the learned potential PET-MAD, with D3's dispersion, relaxed 32 placings of 2 pairs of endings, and has a work of separation of 2.52 J/m² for this one", "HfSiO₄ ends, before relaxing and in one cell of its face, in O₂, HfSi at 0.9 Å, O₂ at 1.7 Å, O₂ at 2.3 Å", "TiRu ends, before relaxing and in one cell of its face, in Ti, Ru at 1.5 Å"], "other_endings": ["in the same DFT with TiRu ending in Ru, Ti at 1.5 Å, which ranks 0.73 J/m² behind: electron barrier 2.28 eV, hole barrier 5.01 eV, dipole −0.53 eV and work of separation 1.41 J/m², with a bare work function of 3.92 eV for TiRu and Ru–O nearest across (its joined cell's furthest atom, of Ru, moved 0.21 Å)"], "bonding": "shortest distance across 1.97 Å (Ti–O, the film's atom first); contacts within 1.17 times their covalent radii and 0.7 Å of both atoms' shortest: Ti–O 10.9 per nm² at 1.97–2.27 Å", "structure": {"cell_A": [[3.225, 5.015, 0.0], [-7.8, 5.015, 0.0], [0.0, 0.0, 44.8]], "symbols": "O O Hf Si O O O O Hf Si O O O O Hf Si O O O O Hf Si O O O O Hf Si O O O O Hf Si O O O O Hf Si O O O O Hf Si O O O O Hf Si O O O O Hf Si O O O O Hf Si O O O O Hf Si O O O O Hf Si O O O O Hf Si O O O O Hf Si O O O O Hf Si O O Ru Ti Ru Ti Ru Ti Ru Ti Ru Ti Ru Ti Ru Ti Ru Ti Ru Ti Ru Ti Ru Ti Ru Ti Ru Ti Ru Ti Ru Ti Ru Ti Ru Ti Ru Ti Ru Ti Ru Ti Ru Ti Ru Ti Ru Ti Ru Ti", "substrate_atoms": 96, "positions_from_the_learned_potential_A": [[-3.63, 6.09, 7.19], [-0.93, 3.93, 7.18], [-5.05, 5.01, 8.24], [-3.43, 7.52, 7.97], [-4.78, 7.23, 8.93], [0.19, 2.81, 8.94], [-6.48, 5.44, 9.62], [1.9, 4.59, 9.63], [1.61, 2.51, 10.44], [-2.29, 5.02, 10.47], [-0.13, 1.36, 11.33], [-4.44, 8.67, 11.33], [0.61, 3.65, 11.92], [-5.18, 6.38, 11.92], [-3.43, 7.52, 12.78], [-5.04, 5.02, 12.78], [-0.84, 4.57, 13.64], [-3.74, 5.46, 13.64], [-4.88, 7.96, 14.24], [0.31, 2.07, 14.24], [-2.29, 5.02, 15.1], [1.61, 2.51, 15.1], [1.47, 3.88, 15.96], [-6.05, 6.15, 15.96], [-3.29, 6.15, 16.56], [-1.28, 3.88, 16.56], [-5.04, 5.02, 17.42], [-3.43, 7.52, 17.42], [-4.74, 7.08, 18.28], [0.16, 2.95, 18.28], [-6.5, 5.46, 18.88], [1.92, 4.57, 18.88], [1.61, 2.51, 19.74], [-2.29, 5.02, 19.74], [-0.14, 1.35, 20.63], [-4.44, 8.68, 20.64], [0.6, 3.64, 21.23], [-5.18, 6.38, 21.25], [-3.43, 7.52, 22.05], [-5.04, 5.01, 22.09], [-0.81, 4.58, 22.95], [-3.77, 5.47, 22.99], [-4.86, 7.87, 23.62], [0.3, 2.04, 23.56], [3.17, 4.96, 24.34], [-6.21, 7.46, 24.44], [1.47, 3.85, 25.24], [-6.25, 6.1, 25.39], [-1.34, 1.08, 7.19], [-3.21, 8.94, 7.18], [0.47, 5.01, 8.24], [-1.14, 2.51, 7.97], [-2.49, 2.21, 8.93], [-2.1, 7.83, 8.94], [-0.97, 5.44, 9.62], [-3.61, 4.59, 9.63], [-3.9, 2.51, 10.44], [-0.0, 0.0, 10.47], [-2.42, 6.38, 11.33], [-2.15, 3.65, 11.33], [-4.91, 3.65, 11.92], [0.33, 6.38, 11.92], [-1.14, 2.51, 12.78], [0.47, 5.02, 12.78], [-6.35, 4.57, 13.64], [1.77, 5.46, 13.64], [-2.6, 2.95, 14.24], [-1.98, 7.08, 14.24], [3.22, 5.02, 15.1], [-3.9, 2.51, 15.1], [-4.04, 3.88, 15.96], [-0.54, 6.15, 15.96], [-1.0, 1.14, 16.56], [-3.57, 8.89, 16.56], [0.47, 5.02, 17.42], [-1.14, 2.51, 17.42], [-2.45, 2.07, 18.28], [-2.13, 7.96, 18.28], [-0.98, 5.46, 18.88], [-3.59, 4.57, 18.88], [-0.68, 7.52, 19.74], [3.22, 5.02, 19.74], [-2.42, 6.37, 20.64], [-2.15, 3.66, 20.63], [-4.91, 3.64, 21.25], [0.33, 6.39, 21.23], [-1.14, 2.51, 22.05], [0.47, 5.02, 22.06], [-6.32, 4.56, 22.99], [1.75, 5.45, 22.96], [-2.59, 2.97, 23.56], [-2.01, 7.17, 23.63], [-2.24, 5.07, 24.34], [-3.89, 2.57, 24.44], [-3.84, 3.93, 25.39], [-0.54, 6.18, 25.25], [-3.93, 9.6, 37.62], [1.77, 4.17, 36.38], [-3.93, 9.6, 34.73], [1.77, 4.17, 33.26], [-3.92, 9.61, 31.68], [1.76, 4.18, 30.19], [-7.12, 4.61, 28.64], [1.83, 4.24, 27.13], [-1.33, 7.93, 37.62], [-3.43, 7.51, 36.38], [-1.33, 7.93, 34.73], [-3.43, 7.52, 33.26], [-1.33, 7.93, 31.68], [-3.43, 7.51, 30.21], [-1.36, 7.91, 28.6], [-3.43, 7.52, 27.21], [1.27, 6.26, 37.62], [-0.83, 5.84, 36.38], [1.27, 6.26, 34.73], [-0.83, 5.84, 33.26], [1.27, 6.26, 31.68], [-0.83, 5.83, 30.19], [1.28, 6.26, 28.6], [-0.89, 5.78, 27.13], [-5.54, 7.1, 37.62], [0.15, 1.66, 36.38], [-5.54, 7.1, 34.73], [0.15, 1.66, 33.26], [-5.54, 7.1, 31.68], [0.15, 1.67, 30.17], [-5.5, 7.11, 28.6], [0.22, 1.55, 27.11], [-2.94, 5.42, 37.62], [-5.05, 5.01, 36.38], [-2.94, 5.42, 34.73], [-5.05, 5.01, 33.26], [-2.94, 5.42, 31.68], [-5.05, 5.01, 30.16], [-2.97, 5.4, 28.63], [-5.04, 5.01, 26.82], [-0.34, 3.75, 37.62], [-2.45, 3.33, 36.38], [-0.34, 3.75, 34.73], [-2.45, 3.34, 33.26], [-0.34, 3.75, 31.68], [-2.45, 3.32, 30.17], [-0.35, 3.75, 28.6], [-2.5, 3.45, 27.11]], "relaxed_positions_A": [[-3.63, 6.09, 7.19], [-0.93, 3.93, 7.18], [-5.05, 5.01, 8.24], [-3.43, 7.52, 7.97], [-4.78, 7.23, 8.93], [0.19, 2.81, 8.94], [-6.48, 5.44, 9.62], [1.9, 4.59, 9.63], [1.61, 2.51, 10.44], [-2.29, 5.02, 10.47], [-0.13, 1.36, 11.33], [-4.44, 8.67, 11.33], [0.61, 3.65, 11.92], [-5.18, 6.38, 11.92], [-3.43, 7.52, 12.78], [-5.04, 5.02, 12.78], [-0.84, 4.57, 13.64], [-3.74, 5.46, 13.64], [-4.88, 7.96, 14.24], [0.31, 2.07, 14.24], [-2.29, 5.02, 15.1], [1.61, 2.51, 15.1], [1.47, 3.88, 15.96], [-6.05, 6.15, 15.96], [-3.29, 6.15, 16.56], [-1.28, 3.88, 16.56], [-5.04, 5.02, 17.42], [-3.43, 7.52, 17.42], [-4.74, 7.08, 18.28], [0.16, 2.95, 18.28], [-6.5, 5.46, 18.88], [1.92, 4.57, 18.88], [1.61, 2.51, 19.74], [-2.29, 5.02, 19.74], [-0.15, 1.37, 20.6], [-4.44, 8.67, 20.6], [0.61, 3.65, 21.21], [-5.19, 6.38, 21.2], [-3.43, 7.52, 22.06], [-5.04, 5.01, 22.07], [-0.82, 4.57, 22.93], [-3.76, 5.47, 22.95], [-4.88, 7.88, 23.54], [0.3, 2.04, 23.53], [3.18, 4.97, 24.36], [-6.19, 7.45, 24.4], [1.5, 3.84, 25.22], [-6.22, 6.09, 25.34], [-1.34, 1.08, 7.19], [-3.21, 8.94, 7.18], [0.47, 5.01, 8.24], [-1.14, 2.51, 7.97], [-2.49, 2.21, 8.93], [-2.1, 7.83, 8.94], [-0.97, 5.44, 9.62], [-3.61, 4.59, 9.63], [-3.9, 2.51, 10.44], [-0.0, 0.0, 10.47], [-2.42, 6.38, 11.33], [-2.15, 3.65, 11.33], [-4.91, 3.65, 11.92], [0.33, 6.38, 11.92], [-1.14, 2.51, 12.78], [0.47, 5.02, 12.78], [-6.35, 4.57, 13.64], [1.77, 5.46, 13.64], [-2.6, 2.95, 14.24], [-1.98, 7.08, 14.24], [3.22, 5.02, 15.1], [-3.9, 2.51, 15.1], [-4.04, 3.88, 15.96], [-0.54, 6.15, 15.96], [-1.0, 1.14, 16.56], [-3.57, 8.89, 16.56], [0.47, 5.02, 17.42], [-1.14, 2.51, 17.42], [-2.45, 2.07, 18.28], [-2.13, 7.96, 18.28], [-0.98, 5.46, 18.88], [-3.59, 4.57, 18.88], [-0.68, 7.52, 19.74], [3.22, 5.02, 19.74], [-2.43, 6.38, 20.6], [-2.14, 3.65, 20.6], [-4.9, 3.65, 21.2], [0.32, 6.38, 21.21], [-1.14, 2.51, 22.07], [0.47, 5.02, 22.06], [-6.33, 4.56, 22.95], [1.75, 5.46, 22.93], [-2.59, 2.97, 23.53], [-1.99, 7.16, 23.54], [-2.24, 5.06, 24.36], [-3.9, 2.57, 24.4], [-3.87, 3.93, 25.34], [-0.56, 6.19, 25.22], [-3.92, 9.61, 37.61], [1.77, 4.17, 36.36], [-3.92, 9.61, 34.72], [1.77, 4.17, 33.25], [-3.92, 9.61, 31.67], [1.76, 4.19, 30.18], [-7.12, 4.62, 28.59], [1.79, 4.26, 27.12], [-1.32, 7.93, 37.61], [-3.43, 7.52, 36.36], [-1.32, 7.93, 34.72], [-3.43, 7.52, 33.25], [-1.32, 7.93, 31.68], [-3.43, 7.52, 30.21], [-1.35, 7.92, 28.6], [-3.43, 7.52, 27.25], [1.28, 6.26, 37.61], [-0.83, 5.84, 36.36], [1.28, 6.26, 34.72], [-0.83, 5.85, 33.25], [1.28, 6.27, 31.67], [-0.82, 5.83, 30.18], [1.28, 6.27, 28.58], [-0.85, 5.77, 27.12], [-5.53, 7.1, 37.61], [0.16, 1.66, 36.36], [-5.53, 7.1, 34.72], [0.16, 1.67, 33.25], [-5.54, 7.1, 31.68], [0.16, 1.68, 30.16], [-5.5, 7.11, 28.6], [0.22, 1.56, 27.09], [-2.94, 5.43, 37.61], [-5.04, 5.01, 36.36], [-2.93, 5.43, 34.72], [-5.04, 5.01, 33.25], [-2.93, 5.42, 31.67], [-5.04, 5.01, 30.16], [-2.96, 5.4, 28.59], [-5.04, 5.01, 26.86], [-0.34, 3.75, 37.61], [-2.44, 3.34, 36.36], [-0.33, 3.76, 34.72], [-2.44, 3.34, 33.25], [-0.34, 3.76, 31.67], [-2.45, 3.33, 30.16], [-0.34, 3.75, 28.58], [-2.5, 3.45, 27.09]], "largest_force_eV_per_A": 0.055}, "run_times": ["structure search with the learned potential PET-MAD and D3 (144 atoms): 301 s on 16 vCPUs (AMD EPYC).", "r²SCAN+rVV10 potentials and edges of a bulk crystal in our DFT code (12 atoms): 7 s on 16 vCPUs (AMD EPYC).", "HSE06 band edges of a bulk crystal in our DFT code (12 atoms): 29 s on 16 vCPUs (Intel Xeon).", "r²SCAN+rVV10 relaxation of a slab in our DFT code, 5 runs (48 to 144 atoms): 93 to 596 s each on 16 vCPUs (AMD EPYC, Intel Xeon).", "r²SCAN+rVV10 single point of a slab in our DFT code, 5 runs (48 to 144 atoms): 64 to 421 s each on 16 vCPUs (Intel Xeon)."]}